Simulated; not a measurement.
{"formula": "Ba3AgSbO6", "space_group": "R-3c", "property": "lattice thermal conductivity", "of": {"temperature_K": 300}, "method": {"name": "the phonons' Boltzmann equation with three-phonon, four-phonon and isotope scattering, and wave-like tunnelling between branches, on forces from r²SCAN", "program": "The DFT code, phono3py 4.13 and FourPhonon 1.3, with our own scripts for the force constants", "known_error": "In our test of r²SCAN near 300 K on 44 crystals that are bonded in three dimensions, it lay typically 13% above single crystals' measured values and 50% above polycrystals', and one in ten was off by a factor of 2."}, "notes": ["The crystal is taken as perfectly ordered, and any mixing of its elements on one kind of site, as in a solid solution, would usually lower the conductivity, and greatly if their masses differ widely.", "The conductivity is a mean over directions, for the perfect lattice as it is at 0 K, whether or not that survives to this temperature.", "The force constants were fitted to the forces in 64 randomly displaced supercells, with Born charges found by perturbation theory with r²SCAN.", "The strongest bonds set the cubic forces' share, which says little of a loosely held atom.", "The carriers' medians are weighted by the heat that each mode carries, and that of the free path needn't be the product of the other two. These medians follow whichever modes still carry the heat, so more scattering can raise them.", "Branches are counted from the lowest at each wavevector.", "The phonons' mesh has 375 wavevectors, and a listed mode's share of the heat is that of all its equivalent wavevectors together. The modes nearest Γ also stand for the longer waves that the mesh misses, so their shares, and those of the lowest frequencies, depend on the mesh. The four-phonon rates are sampled at random, so the lifetime and share of a mode that is scattered mostly that way can be far off.", "Tunnelling between branches is in the conductivity, and is left out of the shares of the heat and of the medians.", "Wavevectors q are in the reciprocal axes of the conventional cell.", "The values leave out spin–orbit coupling.", "The remaining notes are on the crystal's structure and ground state.", "r²SCAN puts Cu's and Ag's filled d levels too high, so such a compound's gap is typically 0.8 to 1.5 eV too narrow, and can close."], "structure": {"cell": {"a": 10.209, "c": 12.312}, "sites": [["Ag", "6a", 0, 0, 0.25], ["Ba", "18e", 0.3474, 0, 0.25], ["Sb", "6b", 0, 0, 0], ["O", "36f", 0.0161, 0.1686, 0.4051]], "relaxed_in": "r²SCAN", "starting_structure": "a guess, made by putting other elements into another crystal's structure, and relaxing or resizing it with learned potentials"}, "values": {"conductivity_W_per_m_K": 1.9, "conductivity_by_axis_W_per_m_K": {"a": 1.6, "b": 1.6, "c": 2.5}, "isotopically_pure_conductivity_W_per_m_K": 1.9, "conductivity_in_100_nm_grains_W_per_m_K": 1.5, "conductivity_by_axis_within_one_100_nm_grain_W_per_m_K": {"a": 1.3, "b": 1.3, "c": 2.0}, "frequency_below_which_heat_is_carried_in_100_nm_grains_cm-1": {"50%": 63, "90%": 270}, "percent_of_heat_by_the_lowest_three_branches_in_100_nm_grains": 43, "lattice_thermal_diffusivity_mm2_per_s": 0.9, "isochoric_heat_capacity_MJ_per_m3_K": 2.11, "heat_carriers": {"median_free_path_nm": 16, "median_speed_km_per_s": 2.0, "median_lifetime_ps": 7.4, "percent_of_heat_capacity_that_carries_half_the_heat": 0.76}, "frequency_below_which_heat_is_carried_cm-1": {"50%": 39, "90%": 186}, "percent_of_heat_by_frequency_cm-1": {"0 to 50": 55, "50 to 100": 21, "100 to 150": 9, "150 to 200": 6, "200 to 250": 0, "250 to 300": 2, "300 to 350": 1, "350 to 400": 2, "over 400": 4}, "percent_of_heat_by_branch": {"1": 19, "2": 24, "3": 12, "4": 0, "5": 3, "6": 3, "7 to 66": 40}, "modes_that_carry_the_most_heat": [{"branch": 2, "at": "q = (1/5, 0, 0)", "equivalent_wavevectors": 6, "frequency_cm-1": 18, "speed_km_per_s": 2.4, "lifetime_ps": 39, "percent_of_heat": 5.1}, {"branch": 3, "at": "q = (0, 0, 1/5)", "equivalent_wavevectors": 2, "frequency_cm-1": 29, "speed_km_per_s": 5.2, "lifetime_ps": 36, "percent_of_heat": 5.1}, {"branch": 2, "at": "q = (0, 1/5, 1/5)", "equivalent_wavevectors": 6, "frequency_cm-1": 25, "speed_km_per_s": 2.8, "lifetime_ps": 30, "percent_of_heat": 4.0}, {"branch": 2, "at": "q = (1/5, 0, 1/5)", "equivalent_wavevectors": 6, "frequency_cm-1": 26, "speed_km_per_s": 2.7, "lifetime_ps": 28, "percent_of_heat": 3.7}, {"branch": 1, "at": "q = (1/5, 0, 0)", "equivalent_wavevectors": 6, "frequency_cm-1": 16, "speed_km_per_s": 2.0, "lifetime_ps": 39, "percent_of_heat": 3.7}, {"branch": 1, "at": "q = (0, 1/5, 1/5)", "equivalent_wavevectors": 6, "frequency_cm-1": 19, "speed_km_per_s": 2.1, "lifetime_ps": 35, "percent_of_heat": 2.9}, {"branch": 3, "at": "q = (1/5, 0, 0)", "equivalent_wavevectors": 6, "frequency_cm-1": 35, "speed_km_per_s": 4.0, "lifetime_ps": 7.7, "percent_of_heat": 2.8}, {"branch": 3, "at": "q = (1/5, 0, 1/5)", "equivalent_wavevectors": 6, "frequency_cm-1": 39, "speed_km_per_s": 3.7, "lifetime_ps": 11, "percent_of_heat": 2.6}], "heat_capacity_weighted_anharmonic_linewidth_percent_of_frequency": 3.5, "cubic_forces_at_classical_thermal_displacements_percent_of_harmonic": 18, "four_phonon_percent_of_heat_carrying_phonons_scattering": 18, "tunnelling_percent_of_conductivity": 17}, "ground_state": {"method": "r²SCAN", "program": "dft", "energy_above_hull_meV_per_atom": 0, "magnetic_order": "none"}, "notes_on_the_results": {"notes": ["The conductivity would be 22% higher without four-phonon scattering, and 1% higher in the relaxation-time approximation.", "Our own correction for the longest sound waves, which phono3py's mesh samples poorly, gives 12% of the conductivity.", "The grains' walls are taken to scatter every phonon. The conductivity in grains includes 0.33 W/(m K) of tunnelling, which was calculated again with the walls' scattering added to the modes' widths. The values by axis within one grain include tunnelling.", "Tunnelling isn't calculated again for the mean values without four-phonon scattering and with one isotope of each element, but is held at 0.33 W/(m K).", "By the fitted force constants, the lowest optical mode at Γ is 48 cm⁻¹, moving the atoms mostly perpendicular to c, with 93% of its kinetic energy on Ag; and the lowest mode of the waves that double the cell, at q = (1/2, 0, 1/2), is 44 cm⁻¹, moving the atoms mostly perpendicular to c, with 76% of its kinetic energy on Ag and 21% on Ba. A mode can be low because its atoms are heavy, so these shares needn't show which atom is held most loosely.", "A separate calculation of its harmonic spectrum, by frozen waves, found no imaginary mode at its own wavevectors."]}, "run_times": {"this_property": ["Drawing of randomly displaced supercells: 2 s on 4 vCPUs (AMD EPYC).", "r²SCAN single point, 68 runs: from 9 s (66 atoms, 4 k-points) to 44 s (110 atoms, 2×2×2 k-mesh) on 16 vCPUs, summing to 19 min.", "r²SCAN DFPT permittivity and Born charges with their ground state (22 atoms, 54 k-points, further k-points of its own for the field's response): 19 s on 16 vCPUs (AMD EPYC).", "phono3py and FourPhonon, phonon Boltzmann transport with three-phonon scattering and randomly sampled four-phonon processes, after a fit of force constants to given forces (22 atoms, 375 three-phonon q-points): 5.9 min on 16 vCPUs (AMD EPYC).", "Together these used 6.7 vCPU-hours."]}}